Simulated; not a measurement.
{"film": "amorphous In–Ga–Zn oxide (In:Ga:Zn = 2:3:1)", "defect": "two H in an oxygen vacancy", "series": "Pairs of H in oxygen vacancies in amorphous In–Ga–Zn oxide (In:Ga:Zn = 2:3:1), from site to site", "method": "Plane-wave PAW DFT in our DFT code, at the one k-point (¼, ¼, ¼) and at the film's own fixed lattice. r²SCAN found the structures, with the middle of a smooth cutoff at 330 eV in the searches and then at 540 eV. HSE06, DD-PBE0 and HISS are single points at those structures, at 510 eV. DD-PBE0 has 1/ε∞ = 0.282 of exact exchange, by the film's calculated ε∞, and HISS is a double range-separated hybrid. An even number of electrons was relaxed without spin, and then tested for a lower magnetic state in r²SCAN, but in the hybrids only at saddles with a narrow gap. \"HSE06, relaxed\" is no single point, but has each structure converged again in HSE06. At each charge DFT relaxed starting structures about the site, and for a full shell that stayed there a learned potential proposed more. The lowest form at the site was taken, which needn't be the lowest in the cell. Where hops were searched, it then settled, step by step, into any lower minimum that it reaches with its electrons kept, either over less than 0.2 eV or, if that minimum is no hop away, by a way no higher than its lowest hop. Values are for the settled form unless they say otherwise. At charge 0 only forms with both H on metals were searched, and others may lie lower. At +2, which was searched less widely, the pair is H₂, or one H on metal with a hydroxyl near it. A hop moves an O or H by over 1.5 Å to another site, or changes what an H is bonded to. It keeps any trapped electrons at every minimum and saddle on its way, and in r²SCAN has a barrier back of at least 0.15 eV. Its barrier is r²SCAN's highest saddle over the start, with no zero-point energy or correction for images. Where it has several, those within 0.1 eV of that one were tested too, and some lower ones, as where its prefactor is large. Its rate adds the waiting time over any of them that lengthens the wait by a quarter or more in some method. An untested one may still be the slowest. A rate is along that one way, and counts no time in any minimum but the start. A hop's end may fall further. A single hop may be undone, so these aren't the activation energies of diffusion. Climbing-image nudged elastic bands (NEBs) ran towards the likeliest neighbouring minima. A saddle was sought at each hump, and any that converged was relaxed down both sides, until saddles, or NEBs with no hump, joined the two ends, or a few rounds had run. The lowest hops found are given, with each sort of end in turn. Rates are from harmonic transition-state theory with quantum modes and no thermal expansion, times Skodje and Truhlar's tunnelling factor for a parabolic barrier. A prefactor is one saddle's rate divided by exp(−barrier/kT), so it includes the zero-point energy, which the barrier leaves out. Every method's rate has r²SCAN's prefactor, in which any other mode within 15 cm⁻¹ of zero counts as 15. The modes are the whole cell's, at the lower cutoff. Structures and charges are r²SCAN's. In, Ga and Zn count as bonded to O within 2.65, 2.35 and 2.5 Å, and to H within 2.45, 2.2 and 2.25. A bond to O is broken or made if it passes that by 0.15 Å on both sides. Coordinates are in Å from the O, the vacant site, the H or the middle of two H.", "film's_making": "The film is modelled by 8 cubic, periodic and stoichiometric cells of 174 atoms, with no surface and no hydrogen of their own. A learned potential cooled each from a melt, at 10 K/ps from 1,900 to 700 K, at no pressure. r²SCAN relaxed the cells to zero pressure, though a cube keeps a shear stress of about 1 GPa, and aged them: it put a vacancy (neutral, and +2) or a proton at each O, or a hydride beside each metal atom, relaxed, undid that and relaxed again, and kept any form that was over 0.04 eV lower with no O–O or metal–metal bond. A wider search can still find lower ones. A sputtered or ALD film isn't made so, and its structure may differ.", "known_errors": "At 34 sites r²SCAN's search was repeated with twice the effort and another seed. Of their 50 lowest barriers, 37 stayed within 0.05 eV. The rest moved by a median of 24%, and three several-fold, mostly as the defect began in another form. At the full cutoff and with opposite finite differences, 12 hops' r²SCAN prefactors moved by 0.08 of a decade (root mean square; 20%), but the harmonic approximation itself wasn't tested. Converged again in cells eight times as large, in r²SCAN at the lower cutoff, 61 barriers moved by 0.10 eV (root mean square; 12% of their mean), and most where the defect rearranges the film widely. Nine more had saddles whose filled level lay over r²SCAN's conduction edge or within 0.3 eV of it, and at least four of those ionised. Even with their electrons kept at the defect, the nine fell by 25% on average (17% in HSE06 at those structures), and two by over 75%. At the same structures, 31 r²SCAN barriers differed in VASP by 0.05 eV (root mean square; 6%). Against the RPA at the same structures, 36 barriers of defects with H were on average 12% lower in r²SCAN, and 7 to 8% in HSE06 and DD-PBE0, while HISS's scattered by 12%. For 24 of bare vacancies, the root mean square difference was 5% in HSE06 and DD-PBE0, 10% in r²SCAN and 14% in HISS.", "lab_check": "We found no measured barrier or rate that is known to be this defect's, so these values are unchecked. Models of films' anneals and transistors' drift that were built on like calculations have missed their tests against measurements.", "cell": {"atoms": "In24 Ga36 Zn12 O102", "side_Å": 13.13, "film's_density_g/cm³": 5.81}, "site": "cell 6, site 72 (InGa2), an O that was chosen at random, apart from its cell's others", "charges": [{"charge": "0", "start": {"vacant_O_site_in_the_perfect_film": {"its_metals_(and_how_many_O_each_has)": "Ga at 1.84 Å (4 O), Ga at 1.85 Å (4 O), In at 2.16 Å (6 O)", "Bader_charge_e": -1.31, "electron's_potential_energy_over_the_mean_at_O_eV": -0.36}, "hydrogen_is": "two H on metals", "hydrogen": [{"nearest_O_Å": 2.49, "its_metals": "In at 1.83 Å (5 O), In at 2.10 Å (5 O)", "other_H_Å": 2.475, "Bader_charge_e": -0.4}, {"nearest_O_Å": 2.539, "its_metals": "Ga at 1.61 Å (3 O), In at 2.32 Å (5 O)", "other_H_Å": 2.475, "Bader_charge_e": -0.47}]}, "search": "31 relaxations at neighbouring places, 19 NEBs and 23 saddles", "hops": [{"hop": "H moves among the metals", "saddles_on_the_way": 2, "H_moves_Å": [2.36, 3.05], "film's_change": {"furthest_move": "O by 0.51 Å", "move_over_0.5_Å": "2 O", "bonds_broken": "1 In–O"}, "saddle": {"its_unstable_mode_moves_most": "H", "hydrogen": [{"nearest_O_Å": 2.735, "its_metals": "Ga at 1.64 Å (3 O), In at 2.13 Å (4 O)", "other_H_Å": 2.585, "Bader_charge_e": -0.48}, {"nearest_O_Å": 2.29, "its_metals": "Ga at 1.72 Å (4 O), Zn at 2.14 Å (4 O)", "other_H_Å": 2.585, "Bader_charge_e": -0.48}], "atoms_within_3.5_Å_of_the_moving_H_xyz": "H 0.00 0.00 0.00; Ga -1.17 0.80 0.98; Zn 0.60 -0.98 1.81; O 0.56 1.06 1.95; In 1.93 1.63 0.42; O -2.53 0.43 -0.23; H 0.16 2.56 -0.32; O -1.38 -0.83 2.12; O 1.17 -2.68 1.04; O 2.41 1.22 -1.55; O 3.29 0.04 0.51", "imaginary_wavenumber_cm⁻¹": 96}, "end": {"hydrogen_is": "two H on metals", "hydrogen": [{"nearest_O_Å": 2.434, "its_metals": "Ga at 1.59 Å (3 O), In at 2.16 Å (5 O)", "other_H_Å": 3.076, "Bader_charge_e": -0.47}, {"nearest_O_Å": 2.503, "its_metals": "Zn at 1.61 Å (3 O), In at 2.06 Å (5 O)", "other_H_Å": 3.076, "Bader_charge_e": -0.43}]}, "end_over_the_start_eV": {"r²SCAN": 0.33, "HSE06": 0.32, "DD-PBE0": 0.31, "HISS": 0.27, "HSE06, relaxed": 0.32}, "barrier_eV": {"r²SCAN": 0.7}, "barrier's_range_across_methods": {"eV": 0.09, "percent_of_their_mean": 13}, "zero-point_change_eV": -0.03, "other_saddles_that_slow_it": [{"over_r²SCAN's_highest_eV": {"r²SCAN": -0.03, "HSE06": 0.0, "DD-PBE0": 0.0, "HISS": -0.02}, "imaginary_wavenumber_cm⁻¹": 76, "zero-point_change_eV": -0.01, "prefactor_THz": {"100 °C": 11.0, "250 °C": 12.0, "400 °C": 13.0}}], "rates": {"100 °C": {"prefactor_THz": 12.0, "log10_of_the_rate_per_second": {"r²SCAN": 3.5, "HSE06": 3.0, "DD-PBE0": 2.9, "HISS": 2.2, "HSE06, relaxed": 3.2}, "range_in_decades": 1.3, "H's_rate_over_D's": 1.1}, "250 °C": {"prefactor_THz": 10.0, "log10_of_the_rate_per_second": {"r²SCAN": 6.2, "HSE06": 5.8, "DD-PBE0": 5.7, "HISS": 5.2, "HSE06, relaxed": 5.9}, "range_in_decades": 0.9, "H's_rate_over_D's": 1.1}, "400 °C": {"prefactor_THz": 9.8, "log10_of_the_rate_per_second": {"r²SCAN": 7.6, "HSE06": 7.3, "DD-PBE0": 7.3, "HISS": 6.9, "HSE06, relaxed": 7.4}, "range_in_decades": 0.7, "H's_rate_over_D's": 1.1}}, "notes": ["Its rates, and H's over D's (in r²SCAN), count the other saddle given too, while the barrier and the prefactor beside them are those of r²SCAN's highest alone. A height over it is from single points at both saddles, as the search left them, with spin tested only at a narrow gap. Relaxed HSE06 takes HSE06's."]}, {"hop": "from two H on metals to one H on metal and a hydroxyl", "saddles_on_the_way": 1, "H_moves_Å": [1.48, 0.12], "film's_change": {"furthest_move": "O by 0.35 Å", "bonds_made": "1 In–O"}, "saddle": {"its_unstable_mode_moves_most": "H", "hydrogen": [{"nearest_O_Å": 1.366, "next_O_Å": 2.5, "between_those_O_Å": 2.72, "nearest_O's_metals": "Ga at 1.95 Å (5 O), Ga at 2.02 Å (5 O), In at 2.17 Å (6 O)", "its_metals": "In at 1.88 Å (5 O)", "other_H_Å": 3.126, "Bader_charge_e": 0.07}, {"nearest_O_Å": 2.525, "its_metals": "Ga at 1.61 Å (3 O), In at 2.22 Å (5 O)", "other_H_Å": 3.126, "Bader_charge_e": -0.47}], "atoms_within_3.5_Å_of_the_moving_H_xyz": "H 0.00 0.00 0.00; O -0.61 -0.43 1.14; In 1.80 0.45 -0.34; O 1.62 -1.84 0.51; Ga -0.11 -2.30 1.32; O 1.65 1.17 1.81; Ga -0.12 0.83 2.65; In 1.16 -2.22 -1.74; O -0.49 -3.03 -0.53; H -0.80 -1.58 -2.58; In -2.76 -0.57 1.40; O 2.48 -0.60 -2.33", "imaginary_wavenumber_cm⁻¹": 1244}, "end": {"hydrogen_is": "one H on metal and a hydroxyl", "hydrogen": [{"nearest_O_Å": 0.988, "next_O_Å": 2.56, "between_those_O_Å": 2.65, "nearest_O's_metals": "Ga at 2.09 Å (5 O), In at 2.16 Å (6 O), Ga at 2.17 Å (5 O)", "other_H_Å": 3.168, "Bader_charge_e": 0.51}, {"nearest_O_Å": 2.606, "its_metals": "Ga at 1.61 Å (3 O), In at 2.20 Å (4 O)", "other_H_Å": 3.168, "Bader_charge_e": -0.47}], "trapped_electrons": {"of_the_highest_filled_level": "In with 5 O has 17% (and gains 0.58 e), In with 4 O has 11% (and gains 0.40 e)", "closest_of_those_metals": "In–In at 2.89 Å, against 3.23 in the perfect film"}}, "end_over_the_start_eV": {"r²SCAN": 0.56, "HSE06": 0.61, "DD-PBE0": 0.67, "HISS": 0.87}, "barrier_eV": {"r²SCAN": 0.98, "HSE06": 1.08, "DD-PBE0": 1.15, "HISS": 1.34, "HSE06, relaxed": 1.07}, "barrier's_range_across_methods": {"eV": 0.36, "percent_of_their_mean": 32}, "zero-point_change_eV": -0.08, "rates": {"100 °C": {"prefactor_THz": 1300.0, "log10_of_the_rate_per_second": {"r²SCAN": 1.9, "HSE06": 0.5, "DD-PBE0": -0.4, "HISS": -3.0, "HSE06, relaxed": 0.7}, "range_in_decades": 4.8, "H's_rate_over_D's": 3.3}, "250 °C": {"prefactor_THz": 480.0, "log10_of_the_rate_per_second": {"r²SCAN": 5.2, "HSE06": 4.3, "DD-PBE0": 3.6, "HISS": 1.8, "HSE06, relaxed": 4.4}, "range_in_decades": 3.5, "H's_rate_over_D's": 2.0}, "400 °C": {"prefactor_THz": 330.0, "log10_of_the_rate_per_second": {"r²SCAN": 7.2, "HSE06": 6.4, "DD-PBE0": 5.9, "HISS": 4.5, "HSE06, relaxed": 6.5}, "range_in_decades": 2.7, "H's_rate_over_D's": 1.7}}, "notes": ["At the end, in r²SCAN, the highest filled level lies over the conduction edge or within 0.3 eV of it, so in a larger cell the band may take its electrons.", "At the end, relaxing in HSE06 led to another structure, with a move of 0.9 Å, so that has no value."]}, {"hop": "from two H on metals to H₂", "saddles_on_the_way": 2, "H_moves_Å": [1.09, 3.07], "film's_change": {"furthest_move": "Ga by 0.96 Å", "move_over_0.5_Å": "1 Ga and 1 O", "bonds_broken": "1 In–O and 2 Ga–O", "bonds_made": "1 In–O"}, "saddle": {"its_unstable_mode_moves_most": "H", "hydrogen": [{"nearest_O_Å": 2.515, "its_metals": "In at 2.08 Å (5 O), In at 2.31 Å (5 O)", "other_H_Å": 1.16, "Bader_charge_e": -0.32}, {"nearest_O_Å": 2.526, "its_metals": "Ga at 1.94 Å (3 O), Ga at 2.09 Å (3 O)", "other_H_Å": 1.16, "Bader_charge_e": -0.2}], "atoms_within_3.5_Å_of_the_moving_H_xyz": "H 0.00 0.00 0.00; H 0.86 0.52 0.57; Ga -1.35 -1.33 0.40; Ga -0.59 0.10 -2.01; In 1.98 -1.47 0.23; O 0.20 -2.13 1.34; O -1.12 1.81 -1.63; O 0.18 0.46 3.09; O 0.95 0.02 -3.01; O -2.60 -0.82 1.68; O 3.20 0.23 -0.32; In 2.51 1.18 1.65; O 1.41 2.69 -1.15; O 2.07 -2.03 -1.78; O 2.39 -0.90 2.34", "imaginary_wavenumber_cm⁻¹": 1168}, "end": {"hydrogen_is": "H₂", "hydrogen": [{"nearest_O_Å": 2.124, "other_H_Å": 0.761, "Bader_charge_e": 0.0}, {"nearest_O_Å": 2.101, "its_metals": "In at 2.40 Å (5 O)", "other_H_Å": 0.761, "Bader_charge_e": -0.01}], "trapped_electrons": {"of_the_highest_filled_level": "Ga with 3 O has 19% (and gains 0.69 e), Ga with 3 O has 15% (and gains 0.53 e)", "closest_of_those_metals": "Ga–Ga at 2.65 Å, against 3.28 in the perfect film"}}, "end_over_the_start_eV": {"r²SCAN": -0.1, "HSE06": -0.09, "DD-PBE0": -0.05, "HISS": 0.03, "HSE06, relaxed": -0.1}, "barrier_eV": {"r²SCAN": 1.08, "HSE06": 1.19, "DD-PBE0": 1.26, "HISS": 1.45, "HSE06, relaxed": 1.18}, "barrier's_range_across_methods": {"eV": 0.37, "percent_of_their_mean": 30}, "zero-point_change_eV": -0.13, "rates": {"100 °C": {"prefactor_THz": 1400.0, "log10_of_the_rate_per_second": {"r²SCAN": 0.5, "HSE06": -0.9, "DD-PBE0": -1.8, "HISS": -4.4, "HSE06, relaxed": -0.8}, "range_in_decades": 4.9, "H's_rate_over_D's": 4.2}, "250 °C": {"prefactor_THz": 370.0, "log10_of_the_rate_per_second": {"r²SCAN": 4.2, "HSE06": 3.2, "DD-PBE0": 2.5, "HISS": 0.6, "HSE06, relaxed": 3.2}, "range_in_decades": 3.5, "H's_rate_over_D's": 2.4}, "400 °C": {"prefactor_THz": 220.0, "log10_of_the_rate_per_second": {"r²SCAN": 6.2, "HSE06": 5.5, "DD-PBE0": 4.9, "HISS": 3.5, "HSE06, relaxed": 5.5}, "range_in_decades": 2.7, "H's_rate_over_D's": 2.0}}}]}], "note_on_the_runs": "A run of rough relaxations has up to four, with the time of all and the steps of the longest.", "run_times": ["rough r²SCAN relaxations of a search, in our DFT code, 8 runs (175 atoms): 572 to 2,291 s each on 4 vCPUs (AMD EPYC, Intel Xeon).", "rough r²SCAN bands, with their saddles and descents, in our DFT code, 15 runs (175 atoms): 160 to 4,951 s each on 8 vCPUs (AMD EPYC, Intel Xeon).", "rough r²SCAN bands, with their saddles and descents, in our DFT code, 4 runs (175 atoms): 788 to 4,828 s each on 4 vCPUs (AMD EPYC, Intel Xeon).", "r²SCAN saddle search and single point, in our DFT code, 3 runs (175 atoms): 269 to 364 s each on 8 vCPUs (AMD EPYC, Intel Xeon).", "single points in HSE06, DD-PBE0, HISS, with the search for lower states, in our DFT code, 6 runs (175 atoms): 44 to 124 s each on one H100.", "HSE06 saddle search and single point, in our DFT code, 3 runs (175 atoms): 38 to 47 s each on one H100.", "r²SCAN relaxation and single point, in our DFT code, 3 runs (175 atoms): 204 to 354 s each on 8 vCPUs (AMD EPYC, Intel Xeon).", "HSE06 relaxation and single point, in our DFT code, 3 runs (175 atoms): 26 to 37 s each on one H100.", "the whole cell's rough r²SCAN force constants, by finite differences, in our DFT code, 5 runs (175 atoms): 211 to 314 s each on one H100.", "single points in r²SCAN, HSE06, DD-PBE0, HISS, with the search for lower states, in our DFT code, 2 runs (175 atoms): 43 to 76 s each on one H100."]}